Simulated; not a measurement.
{"formula": "Fr2KYCl6", "space_group": "Fm-3m", "property": "Bader charges", "method": {"name": "r²SCAN+rVV10, with Bader's analysis of the density", "program": "our DFT code", "known_error": "In our tests on over 100 crystals, our DFT code's and VASP's mean charges of an element differed by 0.01 e in the median, and by about 0.3 e at most, in perchlorates, where our DFT code's match a calculation with all the electrons."}, "notes": ["A Bader charge is not an oxidation state: in a salt it's usually smaller, and in an alloy it also counts how the atoms share the space.", "Our own script averages the atoms' charges, and gives any maximum of the density on a bond between two like atoms of a non-metal or metalloid to those atoms.", "The values leave out spin–orbit coupling.", "The remaining notes are on the crystal's structure and ground state.", "Nearly all the compounds of Fr from which the hull is built are copies of like elements' compounds, so a missing competing phase is likelier than usual.", "The gap of a halide in r²SCAN+rVV10 is typically 25 to 35% too narrow, by our tests."], "structure": {"cell": {"a": 11.109}, "sites": [["Fr", "8c", 0.25, 0.25, 0.25], ["K", "4a", 0, 0, 0], ["Y", "4b", 0.5, 0.5, 0.5], ["Cl", "24e", 0.2644, 0, 0]], "relaxed_in": "r²SCAN+rVV10", "starting_structure": "a guess, made by putting other elements into another crystal's structure, with its cell estimated from like compounds, by learned potentials and a fit to DFT's volumes"}, "values": {"mean_charges_e": {"Fr": 0.9, "K": 0.84, "Y": 2.17, "Cl": -0.8}, "mean_basin_volumes_Å3": {"Fr": 46.2, "K": 18.9, "Y": 13.5, "Cl": 36.0}}, "ground_state": {"method": "r²SCAN+rVV10", "program": "our DFT code", "energy_above_hull_meV_per_atom": 0, "magnetic_order": "none"}, "run_times": {"this_property": ["Our DFT code, r²SCAN+rVV10 single point with Bader charges (10 atoms, 5×5×5 k-mesh): 27 s on 4 vCPUs (Intel Xeon)."]}}